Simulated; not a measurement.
{"film": "amorphous In–Si oxide (In:Si = 14:1)", "defect": "an oxygen vacancy", "series": "Oxygen vacancies in amorphous In–Si oxide (In:Si = 14:1), from site to site", "method": "Plane-wave PAW DFT in our DFT code, at the one k-point (¼, ¼, ¼) and at the film's own fixed lattice. r²SCAN found the structures, with the middle of a smooth cutoff at 330 eV in the searches and then at 540 eV. HSE06, DD-PBE0 and HISS are single points at those structures, at 510 eV. DD-PBE0 has 1/ε∞ = 0.252 of exact exchange, by the film's calculated ε∞, and HISS is a double range-separated hybrid. An even number of electrons was relaxed without spin, and then tested for a lower magnetic state in r²SCAN, but in the hybrids only at saddles with a narrow gap. \"HSE06, relaxed\" is no single point, but has each structure converged again in HSE06. At each charge DFT relaxed starting structures about the site, and for a full shell that stayed there a learned potential proposed more. The lowest form at the site was taken, which needn't be the lowest in the cell. Where hops were searched, it then settled, step by step, into any lower minimum that it reaches with its electrons kept, either over less than 0.2 eV or, if that minimum is no hop away, by a way no higher than its lowest hop. Values are for the settled form unless they say otherwise. A vacancy lies at that O site of the perfect film which is left over when all O are matched to those by the least movement, so it can move while trapped electrons stay on some of the same metals. An ionised one often settles at another site, and its main level then includes that move. Annealing, which wasn't done, would let an ionised one find lower sites and the glass close up further about it, and so raise its levels. Where no other start held two electrons, some moved metals or an O by 1 to 3 Å to make room for them, and how fast such a form arises is unknown. A hop moves an O or H by over 1.5 Å to another site, or changes what an H is bonded to. It keeps any trapped electrons at every minimum and saddle on its way, and in r²SCAN has a barrier back of at least 0.15 eV. Its barrier is r²SCAN's highest saddle over the start, with no zero-point energy or correction for images. Where it has several, those within 0.1 eV of that one were tested too, and some lower ones, as where its prefactor is large. Its rate adds the waiting time over any of them that lengthens the wait by a quarter or more in some method. An untested one may still be the slowest. A rate is along that one way, and counts no time in any minimum but the start. A hop's end may fall further. A single hop may be undone, so these aren't the activation energies of diffusion. Climbing-image nudged elastic bands (NEBs) ran towards the likeliest neighbouring minima. A saddle was sought at each hump, and any that converged was relaxed down both sides, until saddles, or NEBs with no hump, joined the two ends, or a few rounds had run. The lowest hops found are given, with each sort of end in turn. Rates are from harmonic transition-state theory with quantum modes and no thermal expansion, times Skodje and Truhlar's tunnelling factor for a parabolic barrier. A prefactor is one saddle's rate divided by exp(−barrier/kT), so it includes the zero-point energy, which the barrier leaves out. Every method's rate has r²SCAN's prefactor, in which any other mode within 15 cm⁻¹ of zero counts as 15. The modes are the whole cell's, at the lower cutoff. Structures and charges are r²SCAN's. A metal counts as bonded to O and to H within 2.65 and 2.45 Å for In and 2.15 and 1.95 Å for Si. A bond to O is broken or made if it passes that by 0.15 Å on both sides. Coordinates are in Å from the O, the vacant site, the H or the middle of two H.", "film's_making": "The film is modelled by 6 cubic and periodic cells of 152 atoms, with no surface and no hydrogen of their own. They're fully oxidised (In at +3, Si at +4), so no cation dopes them, and they have no carriers. A learned potential cooled each from a melt, at 30 K/ps from 1,900 to 700 K, at no pressure. Its cations began mixed at random, and cells so small can't show whether they would separate. 1 more of this film's cells was dropped for beginning to crystallise. r²SCAN relaxed the cells to zero pressure, though a cube keeps a shear stress, mostly of 1 to 2 GPa, and aged them: it put a vacancy (neutral, and +2) or a proton at each O, or a hydride beside each metal atom, relaxed, undid that and relaxed again, and kept forms that were over 0.04 eV lower with no O–O or metal–metal bond. A wider search can still find lower ones. A sputtered or ALD film isn't made so, and its structure may differ.", "known_errors": "A random sample of defects was repeated, across some tens of amorphous oxides of In or Sn with various other cations. At the same structures, 55 r²SCAN barriers differed in VASP by 0.04 eV (root mean square; 5% of their mean). Against the RPA at the same structures, 227 barriers differed by 14% of their mean in r²SCAN, 8% in HSE06, 7% in DD-PBE0 and 18% in HISS (root mean squares). On average r²SCAN's were 7% lower, and HISS's 7% higher. The following tests are of the same methods in amorphous In–Ga–Zn oxides, and not in this film. At 34 sites r²SCAN's search was repeated with twice the effort and another seed. Of their 50 lowest barriers, 37 stayed within 0.05 eV. The rest moved by a median of 24%, and three several-fold, mostly as the defect began in another form. At the full cutoff and with opposite finite differences, 12 hops' r²SCAN prefactors moved by 0.08 of a decade (root mean square; 20%), but the harmonic approximation itself wasn't tested. Converged again in cells eight times as large, in r²SCAN at the lower cutoff, 61 barriers moved by 0.10 eV (root mean square; 12% of their mean), and most where the defect rearranges the film widely. Nine more had saddles whose filled level lay over r²SCAN's conduction edge or within 0.3 eV of it, and at least four of those ionised. Even with their electrons kept at the defect, the nine fell by 25% on average (17% in HSE06 at those structures), and two by over 75%. ", "lab_check": "Nothing that this method gives for defects in this film has been checked against measurements. Against six measured amorphous oxides with Sn or Mg, HSE06's gaps were on average 31% too narrow, and HISS's and DD-PBE0's 12 and 15% off (root mean squares). What follows is of the same method in oxides of In, Ga and Zn alone. We found no measured barrier or rate that is known to be this defect's, so these values are unchecked. Models of films' anneals and transistors' drift that were built on like calculations have missed their tests against measurements.", "cell": {"atoms": "In56 Si4 O92", "side_Å": 12.6, "film's_density_g/cm³": 6.66}, "site": "cell 2, site 62 (In4), an O that was chosen at random, apart from its cell's others", "charges": [{"charge": "+2", "start": {"vacant_O_site_in_the_perfect_film": {"its_metals_(and_how_many_O_each_has)": "In at 2.15 Å (6 O), In at 2.23 Å (6 O), In at 2.31 Å (6 O), In at 2.32 Å (6 O)", "Bader_charge_e": -1.3, "electron's_potential_energy_over_the_mean_at_O_eV": 0.11}}, "search": "11 relaxations at neighbouring places, 21 NEBs and 17 saddles", "hops": [{"hop": "the vacancy moves", "saddles_on_the_way": 3, "at_the_highest": "a rearrangement on the way", "film's_change": {"furthest_move": "O by 2.64 Å", "move_over_0.5_Å": "6 O and 1 In", "bonds_broken": "5 In–O", "bonds_made": "9 In–O"}, "saddle": {"its_unstable_mode_moves_most": "O", "moving_O's_metals": "In at 2.08 Å (5 O), In at 2.15 Å (5 O), In at 2.31 Å (6 O)", "atoms_within_3.5_Å_of_the_moving_O_xyz": "O 0.00 0.00 0.00; In 0.78 0.13 1.93; In 0.89 -1.61 -1.12; In -1.91 -0.12 -1.29; O -1.11 -2.10 -1.45; In 0.20 2.84 -0.36; O -1.55 2.05 -1.44; O 0.56 2.18 1.91; O 2.80 -1.49 -0.33; O -3.09 0.78 0.42; In -2.41 0.36 2.32; O 1.25 -0.83 -3.05; O -2.12 -1.84 2.05; O 3.01 0.54 1.67", "imaginary_wavenumber_cm⁻¹": 30}, "end": {"metals_about_the_emptied_site": "In4"}, "end_over_the_start_eV": {"r²SCAN": 0.11, "HSE06": 0.04, "DD-PBE0": 0.03, "HISS": -0.05, "HSE06, relaxed": 0.09}, "barrier_eV": {"r²SCAN": 0.61, "HSE06": 0.53, "DD-PBE0": 0.54, "HISS": 0.52}, "barrier's_range_across_methods": {"eV": 0.09, "percent_of_their_mean": 16}, "zero-point_change_eV": 0.03, "rates": {"100 °C": {"prefactor_THz": 0.5, "log10_of_the_rate_per_second": {"r²SCAN": 3.5, "HSE06": 4.5, "DD-PBE0": 4.5, "HISS": 4.7}, "range_in_decades": 1.2}, "250 °C": {"prefactor_THz": 0.61, "log10_of_the_rate_per_second": {"r²SCAN": 5.9, "HSE06": 6.6, "DD-PBE0": 6.6, "HISS": 6.8}, "range_in_decades": 0.9}, "400 °C": {"prefactor_THz": 0.66, "log10_of_the_rate_per_second": {"r²SCAN": 7.3, "HSE06": 7.8, "DD-PBE0": 7.8, "HISS": 7.9}, "range_in_decades": 0.7}}, "notes": ["At the saddle, a run in relaxed HSE06 failed."]}, {"hop": "the vacancy moves", "saddles_on_the_way": 2, "film's_change": {"furthest_move": "O by 2.06 Å", "move_over_0.5_Å": "6 O and 2 In", "bonds_broken": "3 In–O", "bonds_made": "6 In–O"}, "saddle": {"its_unstable_mode_moves_most": "O", "moving_O's_metals": "In at 2.02 Å (5 O), In at 2.04 Å (5 O)", "atoms_within_3.5_Å_of_the_moving_O_xyz": "O 0.00 0.00 0.00; In 0.46 -0.56 -1.89; In 1.44 -0.43 1.38; O -1.72 -1.73 -1.69; O -0.91 2.42 1.53; O 0.10 -0.36 3.00; In -2.23 -2.07 0.26; O 2.28 -2.10 0.38; In -0.13 3.22 -0.15; O -0.76 0.48 -3.18; O 2.52 -0.03 -2.14; O -3.06 -0.33 1.23; In -2.82 1.78 0.83; O 3.24 0.72 0.98", "imaginary_wavenumber_cm⁻¹": 105}, "end": {"metals_about_the_emptied_site": "In3"}, "end_over_the_start_eV": {"r²SCAN": 0.27, "HSE06": 0.24, "DD-PBE0": 0.24, "HISS": 0.23, "HSE06, relaxed": 0.26}, "barrier_eV": {"r²SCAN": 0.62, "HSE06": 0.51, "DD-PBE0": 0.51, "HISS": 0.48, "HSE06, relaxed": 0.56}, "barrier's_range_across_methods": {"eV": 0.14, "percent_of_their_mean": 26}, "zero-point_change_eV": 0.03, "rates": {"100 °C": {"prefactor_THz": 0.53, "log10_of_the_rate_per_second": {"r²SCAN": 3.4, "HSE06": 4.8, "DD-PBE0": 4.8, "HISS": 5.3, "HSE06, relaxed": 4.2}, "range_in_decades": 1.9}, "250 °C": {"prefactor_THz": 0.63, "log10_of_the_rate_per_second": {"r²SCAN": 5.9, "HSE06": 6.9, "DD-PBE0": 6.8, "HISS": 7.2, "HSE06, relaxed": 6.4}, "range_in_decades": 1.3}, "400 °C": {"prefactor_THz": 0.67, "log10_of_the_rate_per_second": {"r²SCAN": 7.2, "HSE06": 8.0, "DD-PBE0": 8.0, "HISS": 8.3, "HSE06, relaxed": 7.6}, "range_in_decades": 1.0}}}, {"hop": "the vacancy moves", "saddles_on_the_way": 2, "film's_change": {"furthest_move": "O by 2.40 Å", "move_over_0.5_Å": "14 O and 2 In", "bonds_broken": "7 In–O", "bonds_made": "10 In–O"}, "saddle": {"its_unstable_mode_moves_most": "O", "moving_O's_metals": "In at 2.01 Å (5 O), In at 2.20 Å (5 O), In at 2.38 Å (6 O), In at 2.62 Å (6 O)", "atoms_within_3.5_Å_of_the_moving_O_xyz": "O 0.00 0.00 0.00; In -1.65 -0.32 1.11; In 1.05 1.57 -1.14; In 1.95 -1.36 -0.18; O 1.03 -0.22 -2.26; In -0.83 -1.23 -2.15; O 0.51 -2.58 -1.10; O 2.83 0.10 1.15; O -0.89 -2.58 1.41; O 1.35 2.84 0.49; In 2.06 1.76 2.14; O -1.38 -0.60 3.12; O -0.36 2.59 -2.30", "imaginary_wavenumber_cm⁻¹": 115}, "end": {"metals_about_the_emptied_site": "In4"}, "end_over_the_start_eV": {"r²SCAN": 0.22, "HSE06": 0.12, "DD-PBE0": 0.12, "HISS": 0.05, "HSE06, relaxed": 0.17}, "barrier_eV": {"r²SCAN": 0.83, "HSE06": 0.72, "DD-PBE0": 0.72, "HISS": 0.63, "HSE06, relaxed": 0.76}, "barrier's_range_across_methods": {"eV": 0.2, "percent_of_their_mean": 28}, "zero-point_change_eV": 0.05, "rates": {"100 °C": {"prefactor_THz": 0.24, "log10_of_the_rate_per_second": {"r²SCAN": 0.2, "HSE06": 1.7, "DD-PBE0": 1.6, "HISS": 2.9, "HSE06, relaxed": 1.1}, "range_in_decades": 2.7}, "250 °C": {"prefactor_THz": 0.32, "log10_of_the_rate_per_second": {"r²SCAN": 3.5, "HSE06": 4.6, "DD-PBE0": 4.6, "HISS": 5.4, "HSE06, relaxed": 4.2}, "range_in_decades": 1.9}, "400 °C": {"prefactor_THz": 0.36, "log10_of_the_rate_per_second": {"r²SCAN": 5.3, "HSE06": 6.2, "DD-PBE0": 6.2, "HISS": 6.8, "HSE06, relaxed": 5.8}, "range_in_decades": 1.5}}}]}, {"charge": "0", "start": {"vacant_O_site_in_the_perfect_film": {"its_metals_(and_how_many_O_each_has)": "In at 2.15 Å (6 O), In at 2.23 Å (6 O), In at 2.31 Å (6 O), In at 2.32 Å (6 O)", "Bader_charge_e": -1.3, "electron's_potential_energy_over_the_mean_at_O_eV": 0.11}, "trapped_electrons": {"of_the_highest_filled_level": "In with 3 O has 19% (and gains 0.71 e), In with 4 O has 11% (and gains 0.35 e)", "closest_of_those_metals": "In–In at 3.05 Å, against 3.90 in the perfect film"}}, "search": "12 relaxations at neighbouring places, 11 NEBs and 14 saddles", "ionising": "It can give electrons to the conduction band. In r²SCAN the lowest such way found has its top 0.03 eV over the start. That is only an upper bound, and has no rate, since the band lies well over its true edge at this k-point.", "hops": "None with a converged saddle and its electrons trapped all the way was found within about 3.5 eV, which doesn't show that there is none.", "notes": ["The search went on past any minimum in which its electrons stayed on the same two metals, or in the same lone pair of a Sn, Sb or Ge, and counted that as its own site."]}], "note_on_the_runs": "A run of rough relaxations has up to four, with the time of all and the steps of the longest.", "run_times": ["rough r²SCAN relaxations of a search, in our DFT code, 6 runs (151 atoms): 475 to 1,683 s each on 4 vCPUs (AMD EPYC, Intel Xeon).", "rough r²SCAN bands, with their saddles and descents, in our DFT code, 32 runs (151 atoms): 117 to 6,680 s each on 4 vCPUs (AMD EPYC, Intel Xeon).", "r²SCAN saddle search and single point, in our DFT code, 4 runs (151 atoms): 303 to 685 s each on 8 vCPUs (AMD EPYC, Intel Xeon).", "single points in HSE06, DD-PBE0, HISS, with the search for lower states, in our DFT code, 4 runs (151 atoms): 40 to 57 s each on one H100.", "r²SCAN relaxation and single point, in our DFT code, 3 runs (151 atoms): 148 to 181 s each on 8 vCPUs (AMD EPYC).", "HSE06 relaxation and single point, in our DFT code, 2 runs (151 atoms): 19 to 26 s each on one H100.", "the whole cell's rough r²SCAN force constants, by finite differences, in our DFT code, 5 runs (151 atoms): 140 to 205 s each on one H100.", "HSE06 saddle search and single point, in our DFT code (151 atoms): 27 s on one H100.", "single points in HSE06, DD-PBE0, HISS, with the search for lower states, in our DFT code, 2 runs (151 atoms): 559 to 2,161 s each on 16 vCPUs (AMD EPYC, Intel Xeon).", "HSE06 saddle search and single point, in our DFT code (151 atoms): 581 s on 16 vCPUs (AMD EPYC).", "HSE06 relaxation and single point, in our DFT code (151 atoms): 475 s on 16 vCPUs (Intel Xeon).", "single points in r²SCAN, HSE06, DD-PBE0, HISS, with the search for lower states, in our DFT code, 2 runs (151 atoms): 44 to 50 s each on one H100."]}